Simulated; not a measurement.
{"formula": "Ba3PtGe3", "space_group": "C2/m", "property": "orbital make-up of the electronic states", "method": {"name": "r²SCAN, with Löwdin's projections of the states", "program": "our DFT code", "known_error": "In our tests on 61 crystals, our DFT code and VASP agreed within 0.05 eV on a centre and 1 point on a share nine times in ten, but another choice of orbitals often changes a share by 10 to 60% of itself, and typically moves a centre by 0.1 eV, or by 0.3 for an early metal's d and 0.7 for a metal's p."}, "notes": ["Our DFT code projects the states on free atoms' orbitals, made orthogonal by Löwdin's method, and our own script averages over energy, so counts and shares are approximate.", "A shell's centre is the mean energy of the middle 80% of its filled states, over all its element's atoms, and its marks are the means around their 10% and 90% points. Its count includes its share of the bonds, so a formally empty shell has one too.", "Energies are from the Fermi level, and states are counted down to −12 eV, or −17 for Ba 5p, Ge 4s and Ge 4p. A shell may have gaps between its marks, so its centre is a mean and needn't be a level. Weight in a distant band can pull a mark far out, and the centre too.", "Densities of states are of both spins, and are converged to about 5%, except beside narrow peaks and in dips. Those at the Fermi level are averaged over about 0.1 eV, so beside a steep edge they take in its tail.", "The rest of the states lies in shells that aren't named, such as most elements' outer s, or in no orbital, as between the atoms. Most metals' empty p shells aren't projected on, so their neighbours' counts and shares take in part of that weight.", "The empty d shell of Ba is projected on for the shares, and not for the counts.", "The d shell of Ba is wide enough to take in part of the neighbours' states, so its weight at the Fermi level can be too high.", "These states are calculated without spin–orbit coupling, which would split Ba 5p and Pt 5d."], "caution": "The crystal's structure or ground state is in some doubt; see the notes after the results.", "structure": {"cell": {"a": 12.049, "b": 4.713, "c": 15.406, "beta": 108.58}, "sites": [["Ba", "4i", 0.0068, 0, 0.3846], ["Ba", "4i", 0.108, 0, 0.9211], ["Ba", "4i", 0.2379, 0, 0.2289], ["Pt", "4i", 0.2865, 0, 0.6142], ["Ge", "4i", 0.2974, 0, 0.4542], ["Ge", "4i", 0.4075, 0, 0.9254], ["Ge", "4i", 0.4553, 0, 0.7689]], "relaxed_in": "r²SCAN", "starting_structure": "a guess, made by putting other elements into a known structure and scaling its cell"}, "values": {"filled_shells": {"Ba 5p": {"electrons_per_atom": 6.0, "centre_eV": -13.86, "lower_mark_eV": -14.3, "upper_mark_eV": -13.3}, "Pt 5d": {"electrons_per_atom": 9.1, "centre_eV": -3.26, "lower_mark_eV": -4.6, "upper_mark_eV": -1.7}, "Ge 4s": {"electrons_per_atom": 1.6, "centre_eV": -8.06, "lower_mark_eV": -9.9, "upper_mark_eV": -4.1}, "Ge 4p": {"electrons_per_atom": 3.5, "centre_eV": -2.02, "lower_mark_eV": -6.3, "upper_mark_eV": -0.4}}, "states_at_the_fermi_level_per_eV_per_atom": 0.35, "mean_states_per_eV_per_atom_in_ranges_from_the_fermi_level": {"−1.5 to 0 eV": 0.66, "−0.3 to 0 eV": 0.46, "0 to 0.3 eV": 0.33, "0 to 1.5 eV": 0.58}, "shares_at_the_fermi_level_percent": {"Ge 4p": 44, "Ba 5d": 37, "Pt 5d": 10, "Ge 4s": 2, "the rest": 7}, "states_at_the_fermi_level_per_eV_per_atom_of_its_element": {"Ba 5d": 0.31, "Pt 5d": 0.26, "Ge 4s": 0.015, "Ge 4p": 0.36}}, "ground_state": {"method": "r²SCAN", "program": "our DFT code", "energy_above_hull_meV_per_atom": 113, "magnetic_order": "none"}, "notes_on_the_results": {"notes": ["Within 1.5 eV of the Fermi level the density of states, per eV and atom and averaged over about 0.1 eV, is highest (0.92) at +0.95 eV. Within 1.5 eV of the Fermi level it is lowest (0.32) at +0.10 eV.", "The remaining notes are on the crystal's structure and ground state.", "The crystal's relaxation moved far from the starting structure."]}, "run_times": {"this_property": ["Our DFT code, r²SCAN single point with density of states, 2 runs (14 atoms, 8×8×8 k-mesh, 15×15×15 k-mesh for the density of states): 4.2 to 6.8 min each on 16 vCPUs (AMD EPYC).", "Of these, the runs added for the analysis of the shells (methods run: r²SCAN) used 66 vCPU-minutes.", "Of these, the runs added for the analysis of the Fermi level (methods run: r²SCAN) used 1.8 vCPU-hours.", "A calculation may also rest on runs that weren't added for it."]}}